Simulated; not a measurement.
{"material": "P6/mmm CoSn(10-10) on P-4m2 AlInP₂(001) [zincblende (100)]", "family": "metals on semiconductors and insulators", "design": {"substrate": "AlInP2", "film": "CoSn", "fit": 1}, "method": "One abrupt interface between two stoichiometric slabs in vacuum, at 0 K, with the film strained to the substrate. Indices are on the axes of each space group's standard setting. Each crystal was relaxed beforehand in r²SCAN+rVV10 in VASP. The learned potential PET-MAD ranked its faces and endings, and with D3 chose the arrangement, and but for magnetic metals and some other magnets set the film's thinning and inner displacements and each slab's far face, which DFT holds as they are. r²SCAN+rVV10 in our DFT code (PAW, 480 eV, dipole correction) relaxed up to 6 Å on each side of the interface, and the same atoms of each slab alone, for up to three pairs of endings. The values are those of the pair with the highest work of separation less the cost of its two cuts, which is the potential's less what the bare slabs gain in DFT. Band edges are those of the unstrained bulk crystals in HSE06, plus any spin–orbit shift from r²SCAN in VASP, lined up by the atoms' potentials in each slab's middle, and followed to the interface along any field there.", "check_against_measurements": {"summary": "The barriers were compared with published measurements on 249 pairs, whatever face was measured and with a pair's two barriers related by its measured gap, and were 0.45 eV off for electrons and 0.53 for holes (root mean square), with the largest misses on wide gaps. Their differences between two substrates under one metal beat predicting none, though for electrons only narrowly without the gaps of over 5 eV, but those between two metals on one substrate didn't: they were 0.44 eV off against 0.38, though 70% of those measured at 0.2 eV or more had the right sign. The works were compared with those of 62 pairs, mostly from liquid drops on ceramics or glass and then raised by 28% (the median by which the solid metals' calculated surface energies exceed their liquids' measured surface tensions), and were 0.76 J/m² too high on average, most of all on nitrides, SiC and diamond, and their differences were worse than predicting none (1.04 against 0.54 J/m²). The dipole is unchecked. Where two metals' barriers were calculated to differ by 0.65 eV or more, the measured difference was typically a third of that, so a ranking of metals is the calculation's, and may not hold in real contacts. The 25 electron barriers that were calculated at 0.6 eV or less, with 1.5 eV or more for holes, were 0.5 eV too low on average. About a fifth of the library was added after this comparison: most of its magnets, ordered alloys and semimetals, every crystal of over 24 atoms, and those with Pr, Nd or a noble gas. Eleven electron barriers with those metals, seven of them Cr's, were then 0.77 eV off, or 0.43 without Cr on BN, which was 2.2 eV too low. Three more were stopped unfinished.", "properties": {"electron barrier": {"bar": "missed, with an error in a change of substrate of 0.63 eV, against a bar of 0.40 and 1.31 for predicting no change", "least_change_taken_as_resolved": "0.65 eV"}, "hole barrier": {"bar": "missed, with an error in a change of substrate of 0.80 eV, against a bar of 0.40 and 1.71 for predicting no change", "least_change_taken_as_resolved": "0.8 eV"}}, "failed": {"a barrier's change between two metals on one substrate": "an error of 0.44 eV, against a bar of 0.40 and 0.38 for predicting no change", "work of separation": "an error in a change of 1.04 J/m², against a bar of 0.45 and 0.54 for predicting no change"}}, "warnings": ["Under this face, AlInP₂'s ordered cell has planes with unlike shares of In and Al, where a random alloy's are alike. So its bare levels and the values belong to this ordering and ending, and needn't be the alloy's.", "CoSn is taken to have no magnetic order, and so has no spin here, whether or not r²SCAN would give it a moment.", "AlInP₂ is a small ordered cell, which stands for a crystal whose mixed atoms are usually disordered. Its gap and band edges may differ from a random one's by a few tenths of an eV.", "Nothing tests how far the two crystals would react in time, or whether this interface could be grown. Other faces, endings or oxygen contents can give very different values."], "caution": "Some of these results are doubtful; see the notes after them.", "substrate": {"formula": "AlInP2", "space_group": "P-4m2", "lattice_lengths_A": [4.0, 4.0, 5.688], "face": "(001)", "cells_in_the_ending": 2, "outer_planes_before_relaxing": "In, P₂ at 1.5 Å, Al₂ at 2.8 Å", "on_the_relaxed_bare_face": "each element's outermost atom lies at a depth of 0.0 Å for In, 0.3 Å for P and 1.7 Å for Al", "hse06_gap_eV": 2.19, "r2scan_rvv10_gap_without_spin_orbit_coupling_eV": 1.84, "spin_orbit_coupling_included": true, "bare_ionisation_energy_eV": 5.24, "bare_electron_affinity_eV": 3.05}, "film": {"formula": "CoSn", "space_group": "P6/mmm", "lattice_lengths_A": [5.231, 5.231, 4.174], "face": "(10-10)", "cells_in_the_ending": 1, "outer_planes_before_relaxing": "CoSn, Sn at 1.5 Å, Co₂ at 2.3 Å", "on_the_relaxed_bare_face": "each element's outermost atom lies at a depth of 0.0 Å for Co and 0.1 Å for Sn", "note": "The lattice lengths are the unstrained crystal's, and the bare levels the strained film's.", "bare_work_function_eV": 4.34}, "fit": "6 cells of CoSn(10-10) on 8 of AlInP₂(001), with [0001] along [010], in 128.0 Å² and 236 atoms; the film is strained by +1.9% and −4.2% in the plane and +1.0% along its normal", "values": {"electron_barrier_eV": 1.26, "hole_barrier_eV": 0.93, "work_of_separation_J_per_m2": 1.75, "shortest_distance_across_A": 2.21, "interface_dipole_eV": 0.03}, "standard_errors": {}, "definitions": {"electron_barrier_eV": "The substrate's conduction edge less the Fermi level.", "hole_barrier_eV": "The Fermi level less the substrate's valence edge.", "work_of_separation_J_per_m2": "The energy to part the interface into two relaxed slabs, with the film still strained.", "shortest_distance_across_A": "The shortest distance between an atom of the substrate and one of the film.", "interface_dipole_eV": "How far joining raises the film's levels against the substrate's, from where a common vacuum level puts them."}, "search": ["the learned potential PET-MAD, with D3's dispersion, relaxed 32 placings of 2 pairs of endings, and has a work of separation of 1.89 J/m² for this one", "AlInP₂(001) is made neutral by a partly filled outer plane, and ends, before relaxing and in 2 cells of its face, in In, P₂ at 1.5 Å, Al₂ at 2.8 Å", "CoSn ends, before relaxing and in one cell of its face, in CoSn, Sn at 1.5 Å, Co₂ at 2.3 Å", "AlInP₂'s indices are on its ordered cell's axes, and its (001) is the (100) face of its parent zincblende"], "other_endings": ["in the same DFT with CoSn ending in Sn, Co₂ at 0.8 Å, Sn at 1.5 Å, which ranks 0.31 J/m² behind: electron barrier 1.01 eV, hole barrier 1.18 eV, dipole +0.10 eV and work of separation 1.41 J/m², with a bare work function of 4.16 eV for CoSn and Co–In nearest across (its joined cell's furthest atom, of In, moved 3.26 Å; less sure, for a rearranged joined cell)"], "bonding": "shortest distance across 2.21 Å (Co–P, the film's atom first); contacts within 1.17 times their covalent radii and 0.7 Å of both atoms' shortest: Co–P 6.3 per nm² at 2.21–2.37 Å, Co–In 6.3 per nm² at 2.56–2.83 Å, Sn–P 3.1 per nm² at 2.66–2.86 Å, Sn–In 9.4 per nm² at 2.94–3.26 Å", "structure": {"cell_A": [[0.0, 7.999, 0.0], [-15.998, 0.0, 0.0], [0.0, 0.0, 48.0]], "symbols": "In P P Al Al P P In In P P Al Al P P In In P P Al Al P P In In P P Al Al P P In In P P Al Al P P In In P P Al Al P P In In P P Al Al P P In In P P Al Al P P In In P P Al Al P P In In P P Al Al P P In In P P Al Al P P In In P P Al Al P P In In P P Al Al P P In In P P Al Al P P In In P P Al Al P P In In P P Al Al P P In Sn Co Co Sn Co Sn Sn Co Co Sn Co Sn Sn Co Co Sn Co Sn Sn Co Co Sn Co Sn Sn Co Co Sn Co Sn Sn Co Co Sn Co Sn Sn Co Co Sn Co Sn Sn Co Co Sn Co Sn Sn Co Co Sn Co Sn Sn Co Co Sn Co Sn Sn Co Co Sn Co Sn Sn Co Co Sn Co Sn Sn Co Co Sn Co Sn Sn Co Co Sn Co Sn Sn Co Co Sn Co Sn Sn Co Co Sn Co Sn Sn Co Co Sn Co Sn Sn Co Co Sn Co Sn", "substrate_atoms": 128, "positions_from_the_learned_potential_A": [[-8.0, 0.01, 6.77], [-8.0, 5.65, 7.07], [-8.0, 2.36, 7.07], [-6.0, 2.0, 8.43], [-6.0, 6.0, 8.43], [-5.98, 4.0, 9.75], [-10.01, 4.0, 9.75], [-8.0, 0.0, 11.3], [-8.0, 4.0, 11.3], [-8.0, 6.0, 12.85], [-8.0, 2.0, 12.85], [-6.0, 2.0, 14.14], [-6.0, 6.0, 14.14], [-6.0, 4.0, 15.44], [-10.0, 4.0, 15.44], [-8.0, 0.0, 16.99], [-8.0, 4.0, 16.99], [-8.0, 6.0, 18.53], [-8.0, 2.0, 18.53], [-6.0, 2.0, 19.83], [-6.0, 6.0, 19.83], [-6.0, 4.0, 21.12], [-10.0, 4.0, 21.12], [-8.01, 7.89, 22.68], [-8.01, 3.97, 22.67], [-7.96, 5.91, 24.29], [-8.11, 1.93, 24.17], [-6.16, 1.9, 25.46], [-5.84, 5.9, 25.46], [-5.92, 3.88, 26.76], [-10.17, 3.88, 27.07], [-7.64, 5.5, 27.87], [-12.0, 4.01, 6.77], [-12.0, 1.65, 7.07], [-12.0, 6.36, 7.07], [-10.0, 6.0, 8.43], [-10.0, 2.0, 8.43], [-9.98, 8.0, 9.75], [-14.01, 0.0, 9.75], [-12.0, 4.0, 11.3], [-12.0, 0.0, 11.3], [-12.0, 2.0, 12.85], [-12.0, 6.0, 12.85], [-10.0, 6.0, 14.14], [-10.0, 2.0, 14.14], [-10.0, 0.0, 15.44], [-14.0, 0.0, 15.44], [-12.0, 4.0, 16.99], [-12.0, 0.0, 16.99], [-12.0, 2.0, 18.53], [-12.0, 6.0, 18.53], [-10.0, 6.0, 19.83], [-10.0, 2.0, 19.83], [-10.0, 0.0, 21.12], [-14.0, 0.0, 21.12], [-12.0, 4.04, 22.68], [-11.98, 0.11, 22.65], [-12.02, 2.05, 24.27], [-11.87, 6.1, 24.16], [-9.99, 5.87, 25.63], [-9.98, 1.94, 25.63], [-10.15, 7.84, 26.96], [-14.52, 0.31, 26.64], [-12.28, 1.34, 27.48], [-0.0, 0.01, 6.77], [-0.0, 5.65, 7.07], [-0.0, 2.36, 7.07], [-14.0, 2.0, 8.43], [-14.0, 6.0, 8.43], [-13.98, 4.0, 9.75], [-2.02, 4.0, 9.75], [0.0, 0.0, 11.3], [0.0, 4.0, 11.3], [-0.0, 6.0, 12.85], [0.0, 2.0, 12.85], [-14.0, 2.0, 14.14], [-14.0, 6.0, 14.14], [-14.0, 4.0, 15.44], [-2.0, 4.0, 15.44], [0.0, 0.0, 16.99], [0.0, 4.0, 16.99], [-0.0, 6.0, 18.53], [0.0, 2.0, 18.53], [-14.0, 2.0, 19.83], [-14.0, 6.0, 19.83], [-14.0, 4.0, 21.12], [-2.0, 4.0, 21.12], [-0.0, 0.05, 22.68], [-0.02, 4.11, 22.65], [-15.98, 6.05, 24.28], [-0.13, 2.11, 24.15], [-14.15, 2.33, 25.4], [-13.85, 6.33, 25.4], [-13.49, 4.3, 26.65], [-1.85, 3.85, 26.95], [-15.73, 5.35, 27.5], [-4.0, 4.01, 6.77], [-4.0, 1.65, 7.07], [-4.0, 6.36, 7.07], [-2.0, 6.0, 8.43], [-2.0, 2.0, 8.43], [-1.98, 8.0, 9.75], [-6.02, 0.0, 9.75], [-4.0, 4.0, 11.3], [-4.0, 0.0, 11.3], [-4.0, 2.0, 12.85], [-4.0, 6.0, 12.85], [-2.0, 6.0, 14.14], [-2.0, 2.0, 14.14], [-2.0, 0.0, 15.44], [-6.0, 0.0, 15.44], [-4.0, 4.0, 16.99], [-4.0, 0.0, 16.99], [-4.0, 2.0, 18.53], [-4.0, 6.0, 18.53], [-2.0, 6.0, 19.83], [-2.0, 2.0, 19.83], [-2.0, 0.0, 21.12], [-6.0, 0.0, 21.12], [-3.98, 3.89, 22.68], [-3.99, 7.97, 22.67], [-4.04, 1.92, 24.29], [-3.89, 5.93, 24.17], [-2.02, 5.96, 25.63], [-2.01, 1.89, 25.62], [-1.84, 7.9, 27.07], [-6.1, 7.88, 26.76], [-4.37, 1.49, 27.87], [-3.33, 1.53, 41.23], [-2.11, 7.53, 40.23], [-15.23, 7.53, 40.23], [-0.67, 1.53, 39.79], [-0.67, 7.53, 38.14], [-14.0, 7.52, 38.04], [-0.67, 1.53, 36.62], [-15.33, 7.53, 35.83], [-2.0, 7.53, 35.83], [-14.0, 1.53, 35.07], [-14.01, 7.53, 33.53], [-0.65, 7.55, 33.53], [-3.32, 1.54, 31.98], [-2.0, 7.51, 31.31], [-15.32, 7.56, 31.19], [-0.77, 1.42, 30.19], [-15.97, 7.76, 28.28], [-3.41, 6.99, 29.12], [-14.0, 1.53, 41.23], [-12.78, 7.53, 40.23], [-9.9, 7.53, 40.23], [-11.34, 1.53, 39.79], [-11.34, 7.53, 38.14], [-8.67, 7.52, 38.04], [-11.33, 1.53, 36.62], [-10.0, 7.53, 35.83], [-12.67, 7.53, 35.83], [-8.67, 1.53, 35.07], [-8.68, 7.51, 33.56], [-11.32, 7.5, 33.58], [-14.01, 1.53, 31.98], [-12.53, 7.52, 31.36], [-10.04, 7.53, 31.3], [-11.34, 1.62, 30.38], [-11.21, 7.57, 28.98], [-13.71, 7.28, 29.17], [-8.67, 1.53, 41.23], [-7.44, 7.53, 40.23], [-4.57, 7.53, 40.23], [-6.0, 1.53, 39.79], [-6.01, 7.53, 38.14], [-3.34, 7.52, 38.04], [-6.0, 1.53, 36.62], [-4.67, 7.53, 35.83], [-7.34, 7.53, 35.83], [-3.33, 1.53, 35.07], [-3.33, 7.55, 33.56], [-6.0, 7.52, 33.59], [-8.69, 1.53, 32.08], [-7.29, 7.56, 31.37], [-4.7, 7.53, 31.33], [-5.98, 1.54, 30.5], [-6.11, 7.55, 28.95], [-8.64, 0.04, 29.12], [-3.33, 5.53, 41.23], [-2.11, 3.53, 40.23], [-15.23, 3.53, 40.23], [-0.67, 5.53, 39.79], [-0.67, 3.53, 38.14], [-14.0, 3.52, 38.04], [-0.67, 5.53, 36.62], [-15.33, 3.53, 35.83], [-2.0, 3.53, 35.83], [-14.0, 5.53, 35.07], [-14.0, 3.53, 33.53], [-0.69, 3.5, 33.58], [-3.32, 5.52, 32.08], [-1.97, 3.52, 31.3], [-15.47, 3.52, 31.36], [-0.67, 5.61, 30.39], [-0.79, 3.57, 28.98], [-3.36, 4.04, 29.12], [-14.0, 5.53, 41.23], [-12.78, 3.53, 40.23], [-9.9, 3.53, 40.23], [-11.34, 5.53, 39.79], [-11.34, 3.53, 38.14], [-8.67, 3.52, 38.04], [-11.33, 5.53, 36.62], [-10.0, 3.53, 35.83], [-12.67, 3.53, 35.83], [-8.67, 5.53, 35.07], [-8.68, 3.55, 33.56], [-11.36, 3.55, 33.53], [-13.99, 5.53, 31.98], [-12.69, 3.56, 31.19], [-10.01, 3.52, 31.31], [-11.24, 5.42, 30.18], [-12.03, 3.74, 28.3], [-14.3, 3.27, 29.17], [-8.67, 5.53, 41.23], [-7.44, 3.53, 40.23], [-4.57, 3.53, 40.23], [-6.0, 5.53, 39.79], [-6.01, 3.53, 38.14], [-3.34, 3.52, 38.04], [-6.0, 5.53, 36.62], [-4.67, 3.53, 35.83], [-7.34, 3.53, 35.83], [-3.33, 5.53, 35.07], [-3.33, 3.51, 33.56], [-6.01, 3.52, 33.59], [-8.69, 5.54, 31.98], [-7.3, 3.53, 31.33], [-4.71, 3.56, 31.36], [-6.03, 5.54, 30.5], [-5.89, 3.54, 28.95], [-8.58, 2.99, 29.11]], "relaxed_positions_A": [[-8.0, 0.01, 6.77], [-8.0, 5.65, 7.07], [-8.0, 2.36, 7.07], [-6.0, 2.0, 8.43], [-6.0, 6.0, 8.43], [-5.98, 4.0, 9.75], [-10.01, 4.0, 9.75], [-8.0, 0.0, 11.3], [-8.0, 4.0, 11.3], [-8.0, 6.0, 12.85], [-8.0, 2.0, 12.85], [-6.0, 2.0, 14.14], [-6.0, 6.0, 14.14], [-6.0, 4.0, 15.44], [-10.0, 4.0, 15.44], [-8.0, 0.0, 16.99], [-8.0, 4.0, 16.99], [-8.0, 6.0, 18.53], [-8.0, 2.0, 18.53], [-6.0, 2.0, 19.83], [-6.0, 6.0, 19.83], [-6.0, 4.0, 21.12], [-10.0, 4.0, 21.12], [-8.01, 7.91, 22.68], [-8.01, 3.99, 22.67], [-7.95, 5.94, 24.29], [-8.11, 1.95, 24.18], [-6.16, 1.94, 25.48], [-5.84, 5.93, 25.48], [-5.85, 3.91, 26.79], [-10.2, 3.93, 27.06], [-7.64, 5.39, 27.88], [-12.0, 4.01, 6.77], [-12.0, 1.65, 7.07], [-12.0, 6.36, 7.07], [-10.0, 6.0, 8.43], [-10.0, 2.0, 8.43], [-9.98, 8.0, 9.75], [-14.01, 0.0, 9.75], [-12.0, 4.0, 11.3], [-12.0, 0.0, 11.3], [-12.0, 2.0, 12.85], [-12.0, 6.0, 12.85], [-10.0, 6.0, 14.14], [-10.0, 2.0, 14.14], [-10.0, 0.0, 15.44], [-14.0, 0.0, 15.44], [-12.0, 4.0, 16.99], [-12.0, 0.0, 16.99], [-12.0, 2.0, 18.53], [-12.0, 6.0, 18.53], [-10.0, 6.0, 19.83], [-10.0, 2.0, 19.83], [-10.0, 0.0, 21.12], [-14.0, 0.0, 21.12], [-11.99, 4.05, 22.67], [-11.98, 0.13, 22.64], [-12.03, 2.07, 24.27], [-11.85, 6.12, 24.13], [-9.99, 5.92, 25.61], [-10.0, 1.97, 25.62], [-10.14, 7.88, 26.97], [-14.44, 0.3, 26.62], [-12.26, 1.34, 27.56], [-0.0, 0.01, 6.77], [-0.0, 5.65, 7.07], [-0.0, 2.36, 7.07], [-14.0, 2.0, 8.43], [-14.0, 6.0, 8.43], [-13.98, 4.0, 9.75], [-2.02, 4.0, 9.75], [0.0, 0.0, 11.3], [0.0, 4.0, 11.3], [0.0, 6.0, 12.85], [0.0, 2.0, 12.85], [-14.0, 2.0, 14.14], [-14.0, 6.0, 14.14], [-14.0, 4.0, 15.44], [-2.0, 4.0, 15.44], [0.0, 0.0, 16.99], [0.0, 4.0, 16.99], [0.0, 6.0, 18.53], [0.0, 2.0, 18.53], [-14.0, 2.0, 19.83], [-14.0, 6.0, 19.83], [-14.0, 4.0, 21.12], [-2.0, 4.0, 21.12], [-0.0, 0.05, 22.67], [-0.02, 4.14, 22.64], [-15.97, 6.07, 24.27], [-0.15, 2.12, 24.13], [-14.18, 2.31, 25.38], [-13.82, 6.31, 25.38], [-13.56, 4.3, 26.62], [-1.87, 3.89, 26.97], [-15.74, 5.35, 27.56], [-4.0, 4.01, 6.77], [-4.0, 1.65, 7.07], [-4.0, 6.36, 7.07], [-2.0, 6.0, 8.43], [-2.0, 2.0, 8.43], [-1.98, 8.0, 9.75], [-6.02, 0.0, 9.75], [-4.0, 4.0, 11.3], [-4.0, 0.0, 11.3], [-4.0, 2.0, 12.85], [-4.0, 6.0, 12.85], [-2.0, 6.0, 14.14], [-2.0, 2.0, 14.14], [-2.0, 0.0, 15.44], [-6.0, 0.0, 15.44], [-4.0, 4.0, 16.99], [-4.0, 0.0, 16.99], [-4.0, 2.0, 18.53], [-4.0, 6.0, 18.53], [-2.0, 6.0, 19.83], [-2.0, 2.0, 19.83], [-2.0, 0.0, 21.12], [-6.0, 0.0, 21.12], [-3.99, 3.91, 22.68], [-3.99, 7.99, 22.67], [-4.05, 1.94, 24.29], [-3.89, 5.95, 24.18], [-2.0, 5.98, 25.62], [-2.01, 1.92, 25.61], [-1.8, 7.93, 27.06], [-6.15, 7.91, 26.79], [-4.37, 1.39, 27.87], [-3.34, 1.49, 41.3], [-2.11, 7.48, 40.31], [-15.23, 7.48, 40.31], [-0.67, 1.48, 39.86], [-0.67, 7.49, 38.21], [-14.0, 7.48, 38.11], [-0.67, 1.49, 36.7], [-15.34, 7.49, 35.9], [-2.0, 7.49, 35.9], [-14.0, 1.49, 35.15], [-13.99, 7.48, 33.6], [-0.65, 7.51, 33.61], [-3.32, 1.48, 32.05], [-1.99, 7.48, 31.39], [-15.32, 7.5, 31.3], [-0.74, 1.37, 30.23], [-15.92, 7.83, 28.24], [-3.39, 6.97, 29.23], [-14.0, 1.49, 41.3], [-12.78, 7.48, 40.31], [-9.9, 7.48, 40.31], [-11.34, 1.48, 39.86], [-11.34, 7.49, 38.21], [-8.67, 7.48, 38.11], [-11.33, 1.49, 36.7], [-10.0, 7.49, 35.9], [-12.67, 7.49, 35.9], [-8.67, 1.49, 35.15], [-8.67, 7.46, 33.63], [-11.31, 7.47, 33.68], [-14.02, 1.48, 32.05], [-12.52, 7.47, 31.46], [-10.05, 7.47, 31.41], [-11.33, 1.57, 30.46], [-11.23, 7.54, 29.05], [-13.72, 7.26, 29.25], [-8.67, 1.49, 41.3], [-7.44, 7.48, 40.31], [-4.57, 7.48, 40.31], [-6.0, 1.48, 39.86], [-6.01, 7.49, 38.21], [-3.34, 7.48, 38.11], [-6.0, 1.49, 36.7], [-4.67, 7.49, 35.9], [-7.34, 7.49, 35.9], [-3.33, 1.49, 35.15], [-3.33, 7.5, 33.64], [-6.0, 7.48, 33.66], [-8.69, 1.48, 32.15], [-7.3, 7.51, 31.44], [-4.72, 7.48, 31.43], [-5.98, 1.49, 30.56], [-6.12, 7.5, 29.0], [-8.67, -0.11, 29.19], [-3.34, 5.49, 41.3], [-2.11, 3.48, 40.31], [-15.23, 3.48, 40.31], [-0.67, 5.48, 39.86], [-0.67, 3.49, 38.21], [-14.0, 3.48, 38.11], [-0.67, 5.49, 36.7], [-15.34, 3.49, 35.9], [-2.0, 3.49, 35.9], [-14.0, 5.49, 35.15], [-14.02, 3.48, 33.6], [-0.69, 3.47, 33.68], [-3.32, 5.48, 32.15], [-1.95, 3.47, 31.41], [-15.48, 3.47, 31.46], [-0.67, 5.57, 30.47], [-0.77, 3.54, 29.05], [-3.34, 3.89, 29.19], [-14.0, 5.49, 41.3], [-12.78, 3.48, 40.31], [-9.9, 3.48, 40.31], [-11.34, 5.48, 39.86], [-11.34, 3.49, 38.21], [-8.67, 3.48, 38.11], [-11.33, 5.49, 36.7], [-10.0, 3.49, 35.9], [-12.67, 3.49, 35.9], [-8.67, 5.49, 35.15], [-8.67, 3.5, 33.64], [-11.36, 3.51, 33.61], [-13.98, 5.48, 32.05], [-12.69, 3.5, 31.29], [-10.02, 3.48, 31.39], [-11.27, 5.37, 30.23], [-12.08, 3.83, 28.24], [-14.29, 3.25, 29.25], [-8.67, 5.49, 41.3], [-7.44, 3.48, 40.31], [-4.57, 3.48, 40.31], [-6.0, 5.48, 39.86], [-6.01, 3.49, 38.21], [-3.34, 3.48, 38.11], [-6.0, 5.49, 36.7], [-4.67, 3.49, 35.9], [-7.34, 3.49, 35.9], [-3.33, 5.49, 35.15], [-3.33, 3.46, 33.63], [-6.0, 3.48, 33.66], [-8.69, 5.48, 32.05], [-7.29, 3.48, 31.43], [-4.7, 3.51, 31.44], [-6.03, 5.49, 30.56], [-5.88, 3.5, 29.0], [-8.62, 2.97, 29.23]], "largest_force_eV_per_A": 0.044}, "notes_on_the_results": {"known_limit": "Against measurements of liquid metals on crystals with a gap, this method's works of separation did worse than predicting no change. They are those of ideal, clean faces, and can be many times the measured ones, above all on diamond, SiC and nitrides. ", "warnings": ["AlInP₂'s bare levels, and so the dipole, are those of its partly filled plane, and may be far from a real surface's. So may the line-up, where the crystals hardly bond.", "The joined cell has rearranged, moving an atom of In in AlInP₂ by 1.6 Å, and another search could end elsewhere."]}, "run_times": ["structure search with the learned potential PET-MAD and D3 (236 atoms): 857 s on 16 vCPUs (AMD EPYC).", "r²SCAN+rVV10 potentials and edges of a bulk crystal in our DFT code (4 atoms): 5 s on 16 vCPUs (AMD EPYC).", "HSE06 band edges of a bulk crystal in our DFT code (4 atoms): 7 s on 16 vCPUs (AMD EPYC).", "r²SCAN+rVV10 relaxation of a slab in our DFT code, 5 runs (108 to 236 atoms): 97 to 1,222 s each on 16 vCPUs (AMD EPYC, Intel Xeon).", "r²SCAN+rVV10 single point of a slab in our DFT code, 2 runs (236 atoms): 329 to 617 s each on 60 vCPUs (AMD EPYC, Intel Xeon).", "r²SCAN+rVV10 single point of a slab in our DFT code, 3 runs (108 to 128 atoms): 58 to 126 s each on 16 vCPUs (AMD EPYC, Intel Xeon)."]}